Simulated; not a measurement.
{"material": "Fm-3m HfO₂(111) on Fd-3m Ge(111)", "family": "junctions of semiconductors and insulators", "design": {"substrate": "Ge", "film": "HfO2 Fm-3m", "fit": 1}, "method": "One abrupt interface between two stoichiometric slabs in vacuum, at 0 K, with the film strained to the substrate. Indices are on the axes of each space group's standard setting. Each crystal was relaxed beforehand in r²SCAN+rVV10 in VASP. The learned potential PET-MAD ranked its faces and endings, and with D3 chose the arrangement, and but for magnetic metals and some other magnets set the film's thinning and inner displacements and each slab's far face, which DFT holds as they are. r²SCAN+rVV10 in our DFT code (PAW, 480 eV, dipole correction) relaxed up to 6 Å on each side of the interface, and the same atoms of each slab alone, for up to three pairs of endings. The values are those of the pair with the highest work of separation less the cost of its two cuts, which is the potential's less what the bare slabs gain in DFT. Band edges are those of the unstrained bulk crystals in HSE06, plus any spin–orbit shift from r²SCAN in VASP, lined up by the atoms' potentials in each slab's middle, and followed to the interface along any field there.", "check_against_measurements": {"summary": "The valence offsets were compared with published measurements on 103 pairs, whatever face was measured, and the conduction offsets on 40, many of them derived from measured gaps. They were 0.91 and 0.93 eV off (root mean square). Half of the valence offsets were within 0.38 eV, but 19 missed by over 1 eV, and the worst by 3.9 eV. Sorted afterwards, those with a face that is said to be made neutral by a partly filled plane, or with a warning of a field, did no better than predicting no change, and those with a gap of over 6 eV were about 1.2 eV off. The work and the dipole are unchecked. About a fifth of the library was added after this comparison: most of its magnets, ordered alloys and semimetals, every crystal of over 24 atoms, and those with Pr, Nd or a noble gas.", "properties": {"valence offset": {"bar": "missed, with a mean error in a change of 0.92 eV, against a bar of 0.35 and 1.76 for predicting no change", "least_change_taken_as_resolved": "0.95 eV"}, "conduction offset": {"bar": "missed, with a mean error in a change of 0.70 eV, against a bar of 0.35 and 1.42 for predicting no change", "least_change_taken_as_resolved": "0.95 eV"}}}, "known_limit": "Our DFT code often warns that a k-mesh, which is shifted off Γ, lacks the crystal's symmetry. For 107 bulk crystals with that warning, the HSE06 gaps were within 0.1 eV of VASP's. Its effect on the slabs is untested.", "warnings": ["Nothing tests how far the two crystals would react in time, or whether this interface could be grown. Other faces, endings or oxygen contents can give very different values."], "caution": "Some of these results are doubtful; see the notes after them.", "substrate": {"formula": "Ge", "space_group": "Fd-3m", "lattice_lengths_A": [5.658, 5.658, 5.658], "face": "(111)", "cells_in_the_ending": 1, "outer_planes_before_relaxing": "Ge, Ge at 0.8 Å", "hse06_gap_eV": 0.67, "r2scan_rvv10_gap_without_spin_orbit_coupling_eV": 0.44, "spin_orbit_coupling_included": true, "bare_ionisation_energy_eV": 5.1, "bare_electron_affinity_eV": 4.43}, "film": {"formula": "HfO2", "space_group": "Fm-3m", "lattice_lengths_A": [5.038, 5.038, 5.038], "face": "(111)", "cells_in_the_ending": 1, "outer_planes_before_relaxing": "O, Hf at 0.7 Å, O at 1.5 Å, O at 2.9 Å", "on_the_relaxed_bare_face": "each element's outermost atom lies at a depth of 0.0 Å for O and 0.8 Å for Hf", "note": "The lattice lengths are the unstrained crystal's, and the bare levels the strained film's.", "hse06_gap_eV": 5.43, "r2scan_rvv10_gap_without_spin_orbit_coupling_eV": 4.29, "spin_orbit_coupling_included": true, "bare_ionisation_energy_eV": 8.04, "bare_electron_affinity_eV": 2.61}, "fit": "4 cells of HfO₂(111) on 3 of Ge(111), with [1-10] along [1-21], in 41.6 Å² and 129 atoms; the film is strained by −2.7% and −2.7% in the plane and +3.5% along its normal", "values": {"valence_offset_eV": -3.44, "conduction_offset_eV": 1.32, "work_of_separation_J_per_m2": 0.84, "shortest_distance_across_A": 1.93, "interface_dipole_eV": -0.5, "alignment": "straddling (type I), with the lower conduction edge in Ge and the higher valence edge in Ge"}, "standard_errors": {}, "definitions": {"valence_offset_eV": "The film's valence edge less the substrate's.", "conduction_offset_eV": "The film's conduction edge less the substrate's.", "work_of_separation_J_per_m2": "The energy to part the interface into two relaxed slabs, with the film still strained.", "shortest_distance_across_A": "The shortest distance between an atom of the substrate and one of the film.", "interface_dipole_eV": "How far joining raises the film's levels against the substrate's, from where a common vacuum level puts them."}, "search": ["the learned potential PET-MAD, with D3's dispersion, relaxed 32 placings, and has a work of separation of 0.86 J/m² for this one", "Ge ends, before relaxing and in one cell of its face, in Ge, Ge at 0.8 Å", "HfO₂ ends, before relaxing and in one cell of its face, in O, Hf at 0.7 Å, O at 1.5 Å, O at 2.9 Å", "the far face of Ge, away from the interface, is capped with hydrogen, which the count of atoms includes"], "other_endings": [], "bonding": "shortest distance across 1.93 Å (O–Ge, the film's atom first); contacts within 1.17 times their covalent radii and 0.7 Å of both atoms' shortest: O–Ge 2.4 per nm² at 1.93 Å, Hf–Ge 4.8 per nm² at 2.86–3.18 Å", "structure": {"cell_A": [[0.0, 6.93, 0.0], [-6.001, -3.465, 0.0], [0.0, 0.0, 57.6]], "symbols": "Ge Ge Ge Ge Ge Ge Ge Ge Ge Ge Ge Ge Ge Ge H Ge Ge Ge Ge Ge Ge Ge Ge Ge Ge Ge Ge Ge Ge H Ge Ge Ge Ge Ge Ge Ge Ge Ge Ge Ge Ge Ge Ge H O Hf O O Hf O O Hf O O Hf O O Hf O O Hf O O Hf O O Hf O O Hf O O Hf O O Hf O O Hf O O Hf O O Hf O O Hf O O Hf O O Hf O O Hf O O Hf O O Hf O O Hf O O Hf O O Hf O O Hf O O Hf O O Hf O O Hf O O Hf O", "substrate_atoms": 45, "positions_from_the_learned_potential_A": [[-1.99, 1.16, 8.4], [-3.99, 2.31, 9.18], [-3.99, 2.31, 11.62], [-3.99, 0.0, 12.44], [-4.0, 0.0, 14.89], [-2.0, 1.15, 15.71], [-2.0, 1.15, 18.16], [-4.0, 2.31, 18.98], [-4.0, 2.31, 21.43], [-4.0, 0.0, 22.24], [-4.02, -0.01, 24.68], [-2.0, 1.13, 25.44], [-2.11, 1.15, 27.84], [-3.94, 2.3, 28.94], [-1.99, 1.16, 6.86], [-3.99, 4.62, 8.4], [-5.99, -1.15, 9.18], [-5.99, -1.15, 11.62], [-5.99, 3.47, 12.44], [0.0, 0.0, 14.89], [-4.0, -2.31, 15.71], [-4.0, -2.31, 18.16], [-6.0, -1.15, 18.98], [-6.0, -1.15, 21.43], [0.0, 0.0, 22.24], [-5.97, 3.46, 24.7], [-4.01, -2.28, 25.6], [-4.04, 4.58, 28.07], [-0.16, 2.29, 28.72], [-3.99, 4.62, 6.86], [-5.99, 1.16, 8.4], [-1.99, 5.78, 9.18], [-1.99, 5.78, 11.62], [-1.99, 3.47, 12.44], [-2.0, 3.46, 14.89], [-0.0, 4.62, 15.71], [-0.0, 4.62, 18.16], [-2.0, 5.77, 18.98], [-2.0, 5.77, 21.43], [-2.0, 3.46, 22.24], [-2.02, 3.48, 24.71], [-0.01, 4.62, 25.55], [-5.93, 1.18, 27.99], [-1.95, 5.8, 28.74], [-5.99, 1.16, 6.86], [-2.41, 0.55, 50.74], [-3.41, -1.18, 49.89], [-1.41, 5.75, 49.12], [-3.41, -1.18, 47.7], [-1.41, 5.75, 46.92], [-2.41, 0.55, 46.15], [-1.41, 5.75, 44.68], [-2.41, 0.55, 43.9], [-3.41, -1.18, 43.13], [-2.41, 0.55, 41.66], [-3.41, -1.18, 40.89], [-1.41, 5.75, 40.11], [-3.41, -1.18, 38.65], [-1.41, 5.75, 37.88], [-2.41, 0.55, 37.1], [-1.47, 5.75, 35.66], [-2.4, 0.56, 34.83], [-3.31, -1.2, 33.93], [-2.31, 0.76, 32.52], [-3.36, -1.2, 31.87], [-1.62, 5.85, 30.7], [-2.41, 4.02, 50.74], [-3.41, 2.28, 49.89], [-1.41, 2.28, 49.12], [-3.41, 2.28, 47.7], [-1.41, 2.28, 46.92], [-2.41, 4.01, 46.15], [-1.41, 2.28, 44.68], [-2.41, 4.02, 43.9], [-3.41, 2.28, 43.13], [-2.41, 4.02, 41.66], [-3.41, 2.28, 40.89], [-1.41, 2.28, 40.11], [-3.41, 2.28, 38.65], [-1.41, 2.28, 37.88], [-2.41, 4.02, 37.1], [-1.39, 2.27, 35.5], [-2.4, 4.01, 34.88], [-3.56, 2.31, 34.04], [-2.29, 3.82, 32.42], [-3.58, 2.27, 31.72], [-0.79, 2.26, 30.56], [-5.41, -1.18, 50.74], [-0.41, 0.55, 49.89], [-4.41, 4.02, 49.12], [-0.41, 0.55, 47.7], [-4.41, 4.01, 46.92], [-5.41, -1.18, 46.15], [-4.41, 4.02, 44.68], [-5.41, -1.18, 43.9], [-0.41, 0.55, 43.13], [-5.41, -1.18, 41.66], [-0.41, 0.55, 40.89], [-4.41, 4.02, 40.11], [-0.41, 0.55, 38.65], [-4.41, 4.02, 37.88], [-5.41, -1.18, 37.1], [-4.38, 4.08, 35.62], [-5.4, -1.19, 34.9], [-0.36, 0.39, 34.04], [-5.52, -1.2, 32.78], [-0.37, 0.6, 31.87], [-4.41, 4.19, 31.12], [-5.41, 2.28, 50.74], [-0.41, 4.01, 49.89], [-4.41, 0.55, 49.12], [-0.41, 4.01, 47.7], [-4.41, 0.55, 46.92], [-5.41, 2.28, 46.15], [-4.41, 0.55, 44.68], [-5.41, 2.28, 43.9], [-0.41, 4.02, 43.13], [-5.41, 2.28, 41.66], [-0.41, 4.02, 40.89], [-4.41, 0.55, 40.11], [-0.41, 4.02, 38.65], [-4.41, 0.55, 37.88], [-5.41, 2.28, 37.1], [-4.37, 0.48, 35.59], [-5.41, 2.28, 35.01], [-0.39, 4.15, 34.06], [-5.52, 2.25, 32.25], [-0.33, 3.9, 31.89], [-4.37, 0.35, 31.07]], "relaxed_positions_A": [[-1.99, 1.16, 8.4], [-3.99, 2.31, 9.18], [-3.99, 2.31, 11.62], [-3.99, 0.0, 12.44], [-4.0, 0.0, 14.89], [-2.0, 1.15, 15.71], [-2.0, 1.15, 18.16], [-4.0, 2.31, 18.98], [-4.0, 2.31, 21.43], [-4.0, 0.0, 22.24], [-4.01, -0.0, 24.69], [-1.98, 1.15, 25.43], [-2.01, 1.12, 27.87], [-3.89, 2.3, 28.85], [-1.99, 1.16, 6.86], [-3.99, 4.62, 8.4], [-5.99, -1.15, 9.18], [-5.99, -1.15, 11.62], [-5.99, 3.47, 12.44], [0.0, 0.0, 14.89], [-4.0, -2.31, 15.71], [-4.0, -2.31, 18.16], [-6.0, -1.15, 18.98], [-6.0, -1.15, 21.43], [0.0, 0.0, 22.24], [-5.98, 3.44, 24.69], [-4.01, -2.3, 25.52], [-3.99, 4.57, 27.98], [-0.04, 2.29, 28.75], [-3.99, 4.62, 6.86], [-5.99, 1.16, 8.4], [-1.99, 5.78, 9.18], [-1.99, 5.78, 11.62], [-1.99, 3.47, 12.44], [-2.0, 3.46, 14.89], [0.0, 4.62, 15.71], [0.0, 4.62, 18.16], [-2.0, 5.77, 18.98], [-2.0, 5.77, 21.43], [-2.0, 3.46, 22.24], [-2.0, 3.48, 24.71], [0.01, 4.61, 25.57], [-5.95, 1.2, 28.06], [-2.02, 5.78, 28.74], [-5.99, 1.16, 6.86], [-1.68, 0.55, 50.82], [-2.68, -1.19, 49.97], [-0.68, 5.75, 49.19], [-2.68, -1.18, 47.78], [-0.68, 5.74, 46.99], [-1.68, 0.55, 46.22], [-0.68, 5.75, 44.75], [-1.68, 0.55, 43.97], [-2.68, -1.18, 43.2], [-1.68, 0.55, 41.74], [-2.68, -1.18, 40.96], [-0.68, 5.75, 40.19], [-2.68, -1.18, 38.72], [-0.68, 5.75, 37.95], [-1.68, 0.55, 37.17], [-0.72, 5.75, 35.79], [-1.68, 0.56, 34.89], [-2.53, -1.18, 33.97], [-1.68, 0.84, 32.56], [-2.65, -1.17, 31.86], [-0.63, 5.75, 31.31], [-1.68, 4.01, 50.82], [-2.68, 2.28, 49.97], [-0.68, 2.28, 49.19], [-2.68, 2.28, 47.78], [-0.68, 2.28, 46.99], [-1.68, 4.01, 46.22], [-0.68, 2.28, 44.75], [-1.68, 4.01, 43.97], [-2.68, 2.28, 43.2], [-1.68, 4.01, 41.74], [-2.68, 2.28, 40.96], [-0.68, 2.28, 40.19], [-2.68, 2.28, 38.72], [-0.68, 2.28, 37.95], [-1.68, 4.01, 37.17], [-0.58, 2.28, 35.63], [-1.68, 4.0, 34.88], [-2.7, 2.28, 34.47], [-1.66, 3.71, 32.56], [-2.78, 2.28, 31.48], [-0.38, 2.26, 30.65], [-4.68, -1.18, 50.82], [0.32, 0.55, 49.97], [-3.68, 4.01, 49.19], [0.32, 0.55, 47.78], [-3.68, 4.01, 46.99], [-4.68, -1.18, 46.22], [-3.68, 4.01, 44.75], [-4.68, -1.18, 43.97], [0.32, 0.55, 43.2], [-4.68, -1.18, 41.74], [0.32, 0.55, 40.96], [-3.68, 4.01, 40.19], [0.32, 0.55, 38.72], [-3.68, 4.01, 37.95], [-4.68, -1.18, 37.17], [-3.7, 4.13, 35.68], [-4.68, -1.18, 34.92], [0.28, 0.38, 34.09], [-4.79, -1.18, 32.83], [0.36, 0.54, 32.0], [-3.74, 4.2, 31.11], [-4.68, 2.28, 50.82], [0.32, 4.01, 49.97], [-3.68, 0.55, 49.19], [0.32, 4.01, 47.78], [-3.68, 0.55, 46.99], [-4.68, 2.28, 46.22], [-3.68, 0.55, 44.75], [-4.68, 2.28, 43.97], [0.32, 4.01, 43.2], [-4.68, 2.28, 41.74], [0.32, 4.01, 40.96], [-3.68, 0.55, 40.19], [0.32, 4.01, 38.72], [-3.68, 0.55, 37.95], [-4.68, 2.28, 37.17], [-3.7, 0.43, 35.68], [-4.66, 2.28, 35.0], [0.28, 4.19, 34.09], [-4.46, 2.28, 32.59], [0.36, 4.02, 32.0], [-3.74, 0.36, 31.07]], "largest_force_eV_per_A": 0.053}, "notes_on_the_results": {"warnings": ["Alone, the slab of Ge has states deep in its gap, as a face that isn't fully reconstructed does. Its bare levels, the dipole and the work may therefore be far from a real surface's, and so may the line-up where the crystals hardly bond.", "The joined cell has next to no gap in r²SCAN, so the offsets depend on how the states there are filled."]}, "run_times": ["structure search with the learned potential PET-MAD and D3 (129 atoms): 179 s on 16 vCPUs (Intel Xeon).", "r²SCAN+rVV10 potentials and edges of a bulk crystal in our DFT code, 2 runs (2 to 3 atoms): 3 to 7 s each on 16 vCPUs (AMD EPYC, Intel Xeon).", "HSE06 band edges of a bulk crystal in our DFT code, 2 runs (2 to 3 atoms): 4 to 8 s each on 16 vCPUs (AMD EPYC, Intel Xeon).", "r²SCAN+rVV10 relaxation of a slab in our DFT code, 3 runs (45 to 129 atoms): 64 to 2,092 s each on 16 vCPUs (AMD EPYC, Intel Xeon).", "r²SCAN+rVV10 single point of a slab in our DFT code, 3 runs (45 to 129 atoms): 31 to 221 s each on 16 vCPUs (AMD EPYC)."]}